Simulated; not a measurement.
{"reaction": "RhCl3 + N2H4 → Rh(NH2)2Cl3", "what": "Oxidative addition in the gas: the metal inserts into the N–NH2 bond of N2H4.", "about": "One reaction of two uncharged molecules in the gas. The first is a precursor for atomic layer or chemical vapour deposition, a fragment of one or the product of its earlier exchanges, and the other a co-reactant, etchant, by-product or radical that it may meet. Such reactions run where doses overlap, and are only analogues of those on a surface. The reaction was listed by rule, so the same pair may react faster in another way, and its molecules may never have been made. Each is taken as a monomer, though some, such as BH3 and many of Al's, dimerise. Formulas show which atoms are joined, and no multiple bonds.", "method": {"program": "PySCF 2.15.1, in Gaussian basis sets with density fitting. Elements beyond Kr have scalar-relativistic core potentials, and lighter ones no relativity.", "search": "The learned potential OrbMol-v2 searched each molecule's shapes, conformers and spins. It sought the path from random guesses with the bonds half made, and by drawing the free molecules together, and followed each saddle down on both sides. Isomers of one complex are taken to interconvert freely.", "structures": "The lowest few forms of each molecule and the lowest path's saddles were relaxed in ωB97X-D3(BJ), in def2-TZVP with def2-SVP on C and H. So were that path's intermediates, and the reactants' complex and the deepest one where the potential binds them by over 34 kJ/mol, in one whole spin. That functional also gave the harmonic vibrations (by finite differences), the dipoles, the Mayer bond orders and the Hirshfeld charges, whose free atoms are spherical, spin-restricted Hartree–Fock ones.", "energies": "Single points on those structures in def2-TZVPD, with no counterpoise correction. ωB97M-V is the main method, and each molecule has the spin that is lowest in it. Open shells are unrestricted, and so is a singlet saddle, pair's complex or molecule with a partly filled d shell, where ωB97X-D3(BJ) finds that lower. Those states were tested for stability only in that functional, from which the others start. The d⁰ molecules of Cr, Ru and Os were tested too, unless a doubt says otherwise, but are taken as open shells only where all four functionals prefer that by 8 kJ/mol or more, since exact exchange favours it. Other singlet molecules are restricted and untested. r²SCAN has no exact exchange, and usually puts barriers too low. Spin–orbit coupling is left out, but for the levels of free O, OH and halogen atoms, which are from separate first-order PBE0 runs in our DFT code.", "CCSD(T)": "On restricted Hartree–Fock orbitals with a frozen core, in def2-TZVPP, plus MP2's change on going to def2-QZVPP. It isn't extrapolated to a complete basis. Transition metals' outer s and p shells, and the d shells of Ga to Br and In to I, are correlated in these valence bases with no counterpoise correction, which overbinds their saddles and complexes (by up to 26 kJ/mol, or 39%, in a few tests in MP2).", "thermal_terms": "Ideal gases at 1 bar, of rigid rotors with unscaled harmonic vibrations, each in one conformer. The entropy of modes under about 100 cm⁻¹ is damped by Grimme's formula. All the methods share these terms.", "rates": "Transition-state theory from the free reactants over each saddle, with Eckart's tunnelling. That is in series with their meeting, as hard spheres 5 Å across, and with the products' parting, by detailed balance with such a meeting (or for a single product, with its falling apart at kT/h). They're forward rates, in the limit of high pressure, with any complex in a steady state. An error of 10 kJ/mol changes one eightfold at 300 °C. The shared entropies' error can be tenfold too, and isn't in the spread."}, "known_errors": ["Against measurements on small molecules, ωB97M-V missed three of our five marks. Its reaction enthalpies are off by 7 kJ/mol on average (8%) in 27 cases with no transition metal, which passed, and by 20 (24%) in 14 with one, which missed. Its 16 rates of abstraction are off threefold on average, which passed. Its 12 other rates are off twentyfold, and their changes between like cases by 106%, which missed. The worst are its only two of transition metals: Ti(NMe2)4 with NH3 is ten million times too slow, for no known reason, and Fe(CO)4 with H2, which changes spin, 20,000 times too fast. Its 20 activation energies are off by 7 kJ/mol (42%), which missed. In that order CCSD(T), which lacks that Ti case, is off by 6%, 16%, elevenfold, eightfold and 21%. Four more cases have no calculated rate. Nearly all the rates are of silanes and germanes, and none is of Mo, W, Ru, Rh or Ir, nor of an exchange between centres, a silylation, an addition to an oxo or a transfer of O.", "In 47 random cases with a rate, most of them small, a separate search from other random starts gave one over ten times higher in 1 (2%), by 300,000 times, and over ten times lower in 2.", "DFT refines only the potential's lowest saddle for a stage, unless that fails. "], "molecules": {"RhCl3": {"spin": "singlet", "other_spins_over_it_kJ_mol": {"triplet": {"ωB97M-V": 8.6, "PW6B95-D3(BJ)": -3.1, "PBE0-D3(BJ)": -10.5, "r²SCAN-D4": -22.6}, "quintet": {"ωB97M-V": 30.4, "PW6B95-D3(BJ)": 22.2, "PBE0-D3(BJ)": 11.1, "r²SCAN-D4": -10.9}}, "charges_e": ["Rh +0.47"], "dipole_D": 2.44, "symmetry_number": 3}, "N2H4": {"spin": "singlet", "reacting_bonds": ["N–N 1.42 Å, order 1.08"], "charges_e": ["N -0.23"], "dipole_D": 2.04, "symmetry_number": 2}, "Rh(NH2)2Cl3": {"spin": "singlet", "reacting_bonds": ["Rh–N 1.79 Å, order 1.31"], "charges_e": ["Rh +0.61"], "dipole_D": 4.06, "symmetry_number": 2}}, "the_parted_bond_in_the_product": "N–N 3.11 Å, order 0.18", "reaction_enthalpy_at_298_K_kJ_mol": {"ωB97M-V": -121.4, "PW6B95-D3(BJ)": -139.8, "PBE0-D3(BJ)": -154.9, "r²SCAN-D4": -219.4, "CCSD(T)": -178.5, "range": "98.0 kJ/mol, 60% of their mean size", "signs": "agree"}, "of_which_zero_point_kJ_mol": 2.7, "reaction_entropy_at_298_K_J_mol_K": -187.1, "ωB97M-V_reaction_free_energy_at_1_bar_kJ_mol": {"100 °C": -52.0, "200 °C": -34.3, "300 °C": -17.1, "400 °C": -0.4}, "paths": [{"whole_spin": "singlet", "tries": 192, "path": "The lowest found. A lower one may exist.", "stages": [{"no_barrier": "On the potential the free reactants can fall together into an intermediate with both the old and the new bonds with no barrier. ωB97X-D3(BJ) single points at 26 places on that approach, from +1 to -158 kJ/mol over those molecules in their lowest spins, show none over 4 kJ/mol, though one between two of them wouldn't show, and that functional and basis tend to bind more than ωB97M-V does."}, {"saddle_between": "an intermediate with both the old and the new bonds and the product, by descents in DFT", "imaginary_mode_cm-1": "484i", "enthalpy_over_the_free_reactants_at_298_K_kJ_mol": {"ωB97M-V": 5.6, "PW6B95-D3(BJ)": -2.1, "PBE0-D3(BJ)": -13.1, "r²SCAN-D4": -61.7, "range": "67.3 kJ/mol, 326% of their mean size", "signs": "differ"}, "of_which_zero_point_kJ_mol": -6.4, "entropy_at_298_K_J_mol_K": -176.7, "parting": ["N–N 2.11 Å, order 0.30"], "forming": ["Rh–N 1.83 Å, order 1.15", "Rh–N 2.08 Å, order 0.53"], "charge_on_the_first_reactants_atoms_e": -0.44, "spin_on_them": -0.27, "structure_Å": "Rh 0.00 0.00 0.00; Cl -0.28 -0.61 -2.21; Cl 0.12 0.40 2.27; Cl 1.47 1.58 -0.49; N -1.77 0.48 0.05; H -2.32 0.46 -0.80; H -2.17 0.85 0.91; N -1.32 -1.54 0.46; H -1.84 -2.02 -0.27; H -1.69 -1.65 1.41"}], "lowest_complexes_found": [{"what": "an intermediate with both the old and the new bonds", "enthalpy_over_the_free_reactants_at_298_K_kJ_mol": {"ωB97M-V": -190.6, "PW6B95-D3(BJ)": -182.8, "PBE0-D3(BJ)": -189.3, "r²SCAN-D4": -193.8, "range": "11.0 kJ/mol, 6% of their mean size", "signs": "agree"}, "entropy_at_298_K_J_mol_K": -179.7, "parting": ["N–N 1.40 Å, order 1.09"], "forming": ["Rh–N 2.06 Å, order 0.53", "Rh–N 1.93 Å, order 0.74"], "charge_on_the_first_reactants_atoms_e": -0.59}, {"what": "the reactants' complex", "enthalpy_over_the_free_reactants_at_298_K_kJ_mol": {"ωB97M-V": -184.8, "PW6B95-D3(BJ)": -175.4, "PBE0-D3(BJ)": -186.3, "r²SCAN-D4": -189.4, "range": "14.0 kJ/mol, 8% of their mean size", "signs": "agree"}, "entropy_at_298_K_J_mol_K": -167.4, "parting": ["N–N 1.42 Å, order 1.08"], "forming": ["Rh–N 1.94 Å, order 0.82", "Rh–N 2.80 Å, order 0.12"], "charge_on_the_first_reactants_atoms_e": -0.43}]}], "rates": {"°C": [100, 200, 300, 400], "log10_rate_constant_cm3_per_molecule_and_s": {"ωB97M-V": [-16.3, -15.9, -15.6, -15.3], "PW6B95-D3(BJ)": [-15.3, -15.1, -14.9, -14.7], "PBE0-D3(BJ)": [-13.8, -13.9, -13.9, -13.8], "r²SCAN-D4": [-9.4, -9.4, -9.7, -10.1], "range": [6.9, 6.5, 5.9, 5.2]}, "ωB97M-V_log10_chance_per_collision": [-6.9, -6.6, -6.3, -6.0], "ωB97M-V_limited_at_300_°C_by": "a saddle", "ωB97M-V_tunnelling_factor_at_the_highest_saddle": [1.1, 1.1, 1.1, 1.0]}, "doubts": ["A single product has to lose its energy in collisions, so at a reactor's low pressure the rate can be far lower, or the product may fall apart in another way.", "Some of these results are doubtful; see the notes after them."], "notes_on_the_results": {"doubts": ["RhCl3 is lower as a triplet in PW6B95-D3(BJ) (3 kJ/mol) and PBE0-D3(BJ) (10 kJ/mol) and r²SCAN-D4 (23 kJ/mol), but every method's values are for the singlet.", "RhCl3 is lower as a quintet in r²SCAN-D4 (11 kJ/mol), but every method's values are for the singlet.", "The singlet saddle mixes spins (⟨S²⟩ is 0.76 in ωB97M-V, for 0), so one determinant describes it poorly, and nothing was projected out.", "At 100 °C and 1 bar a complex's free energy in ωB97M-V is 72 kJ/mol under both the free reactants' and the products'. So once collisions have cooled it the pair can be held there, and the products may come far more slowly than this rate, which counts only free reactants."]}, "run_times": ["search over shapes, conformers and spins, with the learned potential OrbMol-v2, 3 runs (4 to 10 atoms): 16 to 86 s each on 4 vCPUs (AMD EPYC).", "ωB97X-D3(BJ) relaxations and vibrations, and single points in four functionals, in PySCF (4 atoms): 2,170 s on 16 vCPUs (AMD EPYC).", "ωB97X-D3(BJ) relaxations and vibrations, and single points in four functionals, in PySCF (6 atoms): 35 s on 4 vCPUs (AMD EPYC).", "ωB97X-D3(BJ) relaxations and vibrations, and single points in four functionals, in PySCF (10 atoms): 4,424 s on 8 vCPUs (AMD EPYC).", "search for a reaction's path, with the learned potential OrbMol-v2, 2 runs (10 atoms): 152 to 346 s each on 16 vCPUs (AMD EPYC).", "ωB97X-D3(BJ) single points along a path, in PySCF (10 atoms): 746 s on 8 vCPUs (AMD EPYC).", "ωB97X-D3(BJ) saddle search and vibrations, and single points in four functionals, in PySCF (10 atoms): 4,018 s on 8 vCPUs (AMD EPYC).", "ωB97X-D3(BJ) relaxation of a complex, its vibrations, and single points in four functionals, in PySCF, 2 runs (10 atoms): 470 to 583 s each on 8 vCPUs (AMD EPYC, Intel Xeon).", "CCSD(T) in a triple-zeta basis, and MP2 in that and a quadruple-zeta one, in PySCF (4 atoms): 411 s on 8 vCPUs (AMD EPYC).", "CCSD(T) in a triple-zeta basis, and MP2 in that and a quadruple-zeta one, in PySCF (6 atoms): 22 s on 4 vCPUs (AMD EPYC).", "CCSD(T) in a triple-zeta basis, and MP2 in that and a quadruple-zeta one, in PySCF (10 atoms): 1,261 s on 16 vCPUs (AMD EPYC)."]}